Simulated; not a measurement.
{"formula": "Sr6Pd5O15", "space_group": "C2", "property": "Bader charges", "method": {"name": "r²SCAN, with Bader's analysis of the density", "program": "our DFT code", "known_error": "In our tests on over 100 crystals, our DFT code's and VASP's mean charges of an element differed by 0.01 e in the median, and by about 0.3 e at most, in perchlorates, where our DFT code's match a calculation with all the electrons."}, "notes": ["Sites are numbered by element in the order of the structure's list, and are given only where an element's atoms differ by 0.05 e or more.", "A Bader charge is not an oxidation state: in a salt it's usually smaller, and in an alloy it also counts how the atoms share the space.", "Our own script averages the atoms' charges, and gives any maximum of the density on a bond between two like atoms of a non-metal or metalloid to those atoms.", "The remaining notes are on the crystal's structure and ground state.", "In our tests on compounds of Rh, Ir, Pd, Pt or Au with oxygen or a halogen, the gap in r²SCAN was typically 30 to 50% narrower than HSE06's, which may itself be too wide."], "structure": {"cell": {"a": 10.645, "b": 9.627, "c": 7.097, "beta": 98.26}, "sites": [["Sr", "2a", 0, 0, 0], ["Sr", "2b", 0, 0.8209, 0.5], ["Sr", "4c", 0.1719, 0.3314, 0.8392], ["Sr", "4c", 0.1874, 0.4801, 0.3458], ["Pd", "2a", 0, 0.5992, 0], ["Pd", "4c", 0.0963, 0.1616, 0.403], ["Pd", "4c", 0.2065, 0.6687, 0.7898], ["O", "2b", 0, 0.3206, 0.5], ["O", "4c", 0.0328, 0.5903, 0.7254], ["O", "4c", 0.0791, 0.0869, 0.6609], ["O", "4c", 0.1119, 0.2435, 0.1483], ["O", "4c", 0.1395, 0.8477, 0.8505], ["O", "4c", 0.1875, 0.9988, 0.3027], ["O", "4c", 0.1918, 0.5991, 0.0462], ["O", "4c", 0.2275, 0.7345, 0.5205]], "relaxed_in": "r²SCAN", "starting_structure": "a guess, made by putting other elements into another crystal's structure, and relaxing or resizing it with learned potentials"}, "values": {"mean_charges_e": {"Sr": 1.64, "Pd": 1.25, "O": -1.07}, "charges_of_unlike_sites_e": {"Pd1": 0.76, "Pd2": 1.38, "Pd3": 1.37, "O1": -1.02, "O2": -1.06, "O3": -1.01, "O4": -1.07, "O5": -1.13, "O6": -1.13, "O7": -1.06, "O8": -1.08}, "mean_basin_volumes_Å3": {"Sr": 16.7, "Pd": 12.1, "O": 13.3}}, "ground_state": {"method": "r²SCAN", "program": "our DFT code", "energy_above_hull_meV_per_atom": 10, "magnetic_order": "none"}, "run_times": {"this_property": ["Our DFT code, r²SCAN single point with Bader charges (26 atoms, 120 k-points): 46 s on 16 vCPUs (AMD EPYC)."]}}